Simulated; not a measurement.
{"series": "Adsorption of the hydrogen halides on Pt(111), with a quarter layer of O in fcc hollows (2×2)", "what_changes": "the halogen", "about": "These values are gathered from the members' own records, and the series may have further members that aren't given here. A pair of members is compared in the methods that have both. The methods disagree on it if two put it in opposite orders, each by more than any stated margin, and it's otherwise too close to tell if one is within that margin. Signs are counted likewise. A percentage is null where the mean size is within the margin. Agreement between methods doesn't show that they're right.", "quantities": [{"quantity": "adsorption energy, in eV", "methods_and_checks": ["Plane-wave PAW DFT, with one adsorbate in a periodic slab's cell. A learned potential proposed the poses, r²SCAN+rVV10 relaxed the best, and the other functionals took its lowest structure, which they relaxed again on metals and left as it was elsewhere, so another form may be lower in them. Each value is for the lowest structure found in which the adsorbate stays whole, counted from the clean slab and the free adsorbate, and is negative for binding. A member that reacted in every start, or in effect in its lowest structure, is missing. Reactions weren't searched for and no barrier was calculated, so a member with no remark on a lower product may be only metastable too. Members can also differ in their cell, as each one's coverage shows, and unlike surfaces in their slab's thickness and in how fully they're ended."], "members": [{"member": "HF", "note": "0.9 per nm²; hydrogen-bonded; its class is unchecked against measurements", "r²SCAN+rVV10": -0.32, "rev-vdW-DF2": -0.23, "vdW-DF2": -0.26}, {"member": "HCl", "note": "0.9 per nm²; Cl bonded to the surface's Pt at 2.68 Å, hydrogen-bonded; the search also met a lower product of a reaction, at -1.02 eV in r²SCAN+rVV10; its class is unchecked against measurements", "r²SCAN+rVV10": -0.46, "rev-vdW-DF2": -0.36, "vdW-DF2": -0.28, "RPBE": -0.06}, {"member": "HBr", "note": "0.9 per nm²; Br bonded to the surface's Pt at 2.69 Å, hydrogen-bonded; the search also met a lower product of a reaction, at -1.32 eV in r²SCAN+rVV10; its class is unchecked against measurements", "r²SCAN+rVV10": -0.59, "rev-vdW-DF2": -0.48, "vdW-DF2": -0.33, "RPBE": -0.04}], "agreement": {"margin": 0.05, "all methods": {"on_each_member's_sign": {"agree": 2, "disagree": 0, "too_close_to_tell": 1}, "on_each_pair's_order": {"agree": 1, "disagree": 0, "too_close_to_tell": 2}}, "rev-vdW-DF2 against r²SCAN+rVV10": {"on_each_member's_sign": {"agree": 3, "disagree": 0}, "on_each_pair's_order": {"agree": 3, "disagree": 0}, "mean_difference": 0.1, "mean_absolute_difference_as_percent_of_the_mean_size": 21.9, "mean_absolute_difference_in_changes_between_members_as_percent_of_their_mean_size": 7.4}, "vdW-DF2 against r²SCAN+rVV10": {"on_each_member's_sign": {"agree": 3, "disagree": 0}, "on_each_pair's_order": {"agree": 1, "disagree": 0, "too_close_to_tell": 2}, "mean_difference": 0.167, "mean_absolute_difference_as_percent_of_the_mean_size": 36.5, "mean_absolute_difference_in_changes_between_members_as_percent_of_their_mean_size": 74.1}, "RPBE against r²SCAN+rVV10": {"on_each_member's_sign": {"agree": 1, "disagree": 0, "too_close_to_tell": 1}, "on_each_pair's_order": {"agree": 0, "disagree": 0, "too_close_to_tell": 1}, "mean_difference": 0.475, "mean_absolute_difference_as_percent_of_the_mean_size": 90.5, "mean_absolute_difference_in_changes_between_members_as_percent_of_their_mean_size": 115.4}}}]}